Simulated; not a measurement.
{"property": "nucleation of a metal on a surface: a small cluster, flat against heaped", "metal": "Bi", "atoms": 4, "substrate": "bare TaC(100)", "series": ["Bi clusters on bare TaC(100), by the number of atoms", "Clusters of 4 atoms on bare TaC(100), by the metal", "Clusters of 4 Bi atoms, by the substrate"], "slab": "The slab was cut from the bulk crystal, with 4 atomic layers. The lowest 2 are held at the bulk's places. Its cell has 104 atoms. ", "method": "Plane-wave PAW DFT, with a dipole correction, a 3×3 k-mesh and 0.15 eV of Gaussian smearing, from which the energies are extrapolated to none. r²SCAN+rVV10 (cutoff 450 eV) chose the structures. RPBE (420 eV) and PBEsol (420 eV) relaxed those again wherever they give a value, with no wider search. All are on r²SCAN+rVV10's lattice. In the DFT code each final energy had a search for lower electronic states with collinear spins, which doesn't try every magnetic order. There is no spin–orbit, zero-point or thermal term, and no vibrations were calculated. The free atom is in each method's lowest state, which needn't be the real atom's.", "search": "The learned potentials PET-MAD-S v1.6.0 and PET-OMat-S v1.0.0 (with D3) and a third one relaxed 450 random, grown and altered starts, and any that split or came within 4.3 Å of its periodic image was dropped. r²SCAN+rVV10 at 450 eV on a 2×2 k-mesh shifted off Γ began to relax 19 of their low structures, and went on with 8, of which 4 had the full settings. A potential also chose some of the relaxations' steps, but every structure here ends on DFT's own forces (at most 0.06 eV/Å, or 0.08 in the other relaxed methods).", "definitions": "A cluster is heaped if an atom sits on top of others, or stands over 1.2 Å above one and clearly further from the slab, so an upright one counts. Any other is called flat, and can be tilted, puckered or even three-dimensional. Either may be a saddle. One under which a bond of the slab has parted counts apart, as reacted. Reactions, alloying and defects weren't searched for. But for their difference, the energies are of the lower of flat and heaped, and a positive binding is a gain.", "known_errors": "This method missed our own marks against measurements. In r²SCAN+rVV10, dimers' binding on metals had a median error of 47% (0.09 eV; always guessing the measured median gives 34%), too strong in 6 of 14, with the right sign in 10 of 11 changes over 0.1 eV. Lone atoms' binding, nearly all on metals, had a median error of 26% (0.53 eV; always guessing the measured median gives 15%), too strong in 21 of 26, with the right sign in 48 of 62 changes over 0.1 eV. Whether the flat cluster of six is the lower gave the observed wetting in 50 of 59 pairs, and wrongly said 'wets' in 9 and 'does not wet' in 0, while guessing that metals alone are wetted gets 50. No nitride, silica or passivated face was among these. A search of twice the effort from another seed, on 25 random pairs of this sort, ended over 0.1 eV lower for 8 of 129 structures and as much higher for 1 (by at most 1.2 eV, or 11% of that one's binding against free atoms). It found 6 forms that the first hadn't, and missed 3. With a denser mesh (and a metal one layer thicker) or a wider sheet, the binding per atom of 12 clusters of four against free atoms moved by at most 0.09 eV (2%). Heaped less flat moved by at most 0.11 eV (10% of its mean size), but for one case whose new search missed the lowest heap, by 2.0 eV.", "energies_eV": {"heaped less flat, for the whole cluster (positive if flat is lower)": {"r²SCAN+rVV10": 1.0, "RPBE": 0.51, "PBEsol": 0.91}, "binding per atom, against lone adatoms": {"r²SCAN+rVV10": -0.2, "RPBE": -0.11, "PBEsol": -0.22}, "binding of the last atom, against a lone adatom": {"r²SCAN+rVV10": -0.1, "RPBE": -0.16, "PBEsol": -0.1}, "binding per atom, against free atoms": {"r²SCAN+rVV10": 2.72, "RPBE": 2.16, "PBEsol": 3.01}, "binding against two clusters, of 2 and 2 atoms": {"r²SCAN+rVV10": -0.17, "RPBE": 0.16, "PBEsol": -0.39}}, "agreement_on_the_sign": {"heaped less flat, for the whole cluster (positive if flat is lower)": "all 3 methods agree", "binding per atom, against lone adatoms": "all 3 methods agree"}, "structures_in_r²SCAN+rVV10": {"surface_cell_ang": [[11.35, 0.0], [0.0, 11.35]], "flat": {"shape": "planar", "raised_atoms": 0, "distances_between_neighbours_ang": [2.95, 3.04, 3.06, 3.67], "each_atom's_nearest_in_the_slab_ang": ["Ta 3.01", "Ta 3.20", "C 2.30", "Ta 3.06, C 3.51"], "heights_over_the_clean_slab's_highest_atom_but_H_ang": [2.88, 2.74, 2.17, 2.95], "largest_move_of_a_slab_atom_but_H_ang": 0.15, "bader_charge_e": -0.43, "atoms'_Hirshfeld_moments_muB": [0.0, 0.0, 0.0, 0.0], "moment_of_the_cell_muB": 0.0, "work_function_eV": 4.24, "binding_within_the_cluster_lifted_off_and_frozen_eV": 4.58, "binding_of_that_frozen_cluster_to_the_slab_eV": 6.3, "distance_to_its_periodic_image_ang": 5.1, "atoms_from_its_middle_ang": ["Bi 2.88 0.15 0.20", "Bi 0.14 -1.21 0.06", "Bi -3.46 -0.76 -0.51", "Bi 0.44 1.81 0.26"], "nearest_slab_atoms_ang": ["C -3.39 -0.72 -2.81", "Ta 3.17 0.61 -2.76", "Ta 0.54 2.36 -2.75", "Ta -5.62 -1.17 -2.83", "Ta -1.16 -0.28 -2.72", "Ta 1.42 -2.02 -2.77", "C -0.79 -2.50 -2.74", "Ta -2.94 -2.96 -2.81", "Ta -3.83 1.50 -2.82", "C 0.99 0.17 -2.79"]}, "heaped": {"shape": "three-dimensional", "raised_atoms": 1, "distances_between_neighbours_ang": [2.97, 2.97, 3.03, 3.09, 3.1], "each_atom's_nearest_in_the_slab_ang": ["Ta 3.19, C 3.60", "Ta 2.98, C 3.22", "Ta 2.98, C 3.39", "C 4.60"], "heights_over_the_clean_slab's_highest_atom_but_H_ang": [3.1, 2.8, 2.86, 4.58], "largest_move_of_a_slab_atom_but_H_ang": 0.11, "bader_charge_e": -0.38, "atoms'_Hirshfeld_moments_muB": [0.0, 0.0, 0.0, 0.0], "moment_of_the_cell_muB": 0.0, "work_function_eV": 4.07, "binding_within_the_cluster_lifted_off_and_frozen_eV": 6.33, "binding_of_that_frozen_cluster_to_the_slab_eV": 3.54, "distance_to_its_periodic_image_ang": 7.0, "atoms_from_its_middle_ang": ["Bi 0.42 -1.62 -0.23", "Bi -2.33 -0.24 -0.53", "Bi 2.16 0.92 -0.47", "Bi -0.26 0.94 1.24"], "nearest_slab_atoms_ang": ["Ta -2.41 0.53 -3.42", "Ta 1.92 1.39 -3.41", "Ta 0.20 -1.25 -3.40", "C -2.00 -1.70 -3.38", "C 2.39 -0.82 -3.38"]}}, "lone_adatom": {"binding_against_the_free_atom_eV": {"r²SCAN+rVV10": 2.92, "RPBE": 2.27, "PBEsol": 3.23}, "in_r²SCAN+rVV10": {"each_atom's_nearest_in_the_slab_ang": ["C 2.28"], "heights_over_the_clean_slab's_highest_atom_but_H_ang": [2.14], "largest_move_of_a_slab_atom_but_H_ang": 0.14, "bader_charge_e": -0.11, "atoms'_Hirshfeld_moments_muB": [0.0], "moment_of_the_cell_muB": 0.0, "work_function_eV": 3.71}}, "free_atom's_unpaired_electrons": {"r²SCAN+rVV10": 3.0, "RPBE": 3.0, "PBEsol": 3.0}, "clean_slab_in_r²SCAN+rVV10": {"work_function_eV": 3.57}, "other_runs": "Those of the lone adatom, the clean slab and the other references are in this pair's record of two atoms, and each smaller cluster's in its own.", "run_times": ["relaxations with a learned potential, and not DFT, 5 runs (108 atoms): 1 to 11 s each on one shared H100.", "search for a cluster's structures on the learned potential PET-MAD-S v1.6.0 (108 atoms): 303 s on 8 vCPUs (Intel Xeon).", "search for a cluster's structures on the learned potential PET-OMat-S v1.0.0 (108 atoms): 342 s on 8 vCPUs (AMD EPYC).", "r²SCAN+rVV10 points of a first look at a cluster, in the DFT code, 7 runs (108 atoms): 12 s each on one H100.", "r²SCAN+rVV10 points of a first look at a cluster (first steps chosen on PET-MAD-S v1.6.0, corrected to them), in the DFT code, 4 runs (108 atoms): 19 to 20 s each on one H100.", "r²SCAN+rVV10 points of a first look at a cluster (first steps chosen on PET-OMat-S v1.0.0, corrected to them), in the DFT code, 8 runs (108 atoms): 18 to 20 s each on one H100.", "r²SCAN+rVV10 points that relax a cluster (first steps chosen on PET-OMat-S v1.0.0, corrected to them), in the DFT code (108 atoms): 24 s on one H100.", "r²SCAN+rVV10 points that relax a cluster (first steps chosen on PET-MAD-S v1.6.0, corrected to them), in the DFT code, 3 runs (108 atoms): 23 to 27 s each on one H100.", "r²SCAN+rVV10 points that relax a cluster, with the search for lower states (first steps chosen on PET-OMat-S v1.0.0, corrected to them), in the DFT code, 3 runs (108 atoms): 53 to 78 s each on one H100.", "r²SCAN+rVV10 points that relax a cluster, with the search for lower states (first steps chosen on PET-MAD-S v1.6.0, corrected to them), in the DFT code (108 atoms): 60 s on one H100.", "RPBE points that relax a cluster, with the search for lower states (first steps chosen on PET-OMat-S v1.0.0, corrected to them), in the DFT code, 2 runs (108 atoms): 47 to 54 s each on one H100.", "PBEsol points that relax a cluster, with the search for lower states (first steps chosen on PET-OMat-S v1.0.0, corrected to them), in the DFT code, 2 runs (108 atoms): 39 to 64 s each on one H100.", "r²SCAN+rVV10 single points of a cluster lifted off its slab, with the search for lower states, in the DFT code, 2 runs (4 atoms): 11 to 14 s each on one H100."]}